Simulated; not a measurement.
{"formula": "RaNb2F11", "space_group": "Ibam", "property": "Bader charges", "method": {"name": "r²SCAN, with Bader's analysis of the density", "program": "our DFT code", "known_error": "In our tests on over 100 crystals, our DFT code's and VASP's mean charges of an element differed by 0.01 e in the median, and by about 0.3 e at most, in perchlorates, where our DFT code's match a calculation with all the electrons."}, "notes": ["A Bader charge is not an oxidation state: in a salt it's usually smaller, and in an alloy it also counts how the atoms share the space.", "Our own script averages the atoms' charges, and gives any maximum of the density on a bond between two like atoms of a non-metal or metalloid to those atoms.", "Electrons between the atoms, as in an electride, count as an atom's unless the density has a maximum there.", "The values leave out spin–orbit coupling.", "The remaining notes are on the crystal's structure and ground state.", "Nearly all the compounds of Ra from which the hull is built are copies of like elements' compounds, so a missing competing phase is likelier than usual.", "Without a U, r²SCAN can turn an insulating oxide or halide with moments into a metal.", "r²SCAN can give a metal moments that are too large, or that the real one lacks, and can choose the wrong order."], "caution": "The crystal's structure or ground state is in some doubt; see the notes after the results.", "values": {"mean_charges_e": {"Ra": 1.84, "Nb": 2.98, "F": -0.71}, "mean_basin_volumes_Å3": {"Ra": 28.7, "Nb": 9.4, "F": 15.0}}, "structure": {"cell": {"a": 7.699, "b": 10.184, "c": 12.564}, "sites": [["Ra", "4a", 0, 0, 0.25], ["Nb", "8j", 0.1279, 0.3214, 0], ["F", "4d", 0.5, 0, 0], ["F", "8j", 0.1388, 0.7159, 0], ["F", "16k", 0.0941, 0.1996, 0.1168], ["F", "16k", 0.2478, 0.0772, 0.3936]], "relaxed_in": "r²SCAN", "starting_structure": "a guess, made by putting other elements into another crystal's structure, with its cell estimated from like compounds, by learned potentials and a fit to DFT's volumes"}, "ground_state": {"method": "r²SCAN", "program": "our DFT code", "energy_above_hull_meV_per_atom": 12, "magnetic_order": "ferromagnetic", "kind_of_order_is_decided_in_this_method": false}, "notes_on_the_results": {"notes": ["The basins leave out 14% of the cell, where the density is under 0.001 electrons per bohr³.", "The remaining notes are on the crystal's structure and ground state.", "The magnetic order is undecided, since the lowest states are too close to rank with confidence."]}, "run_times": {"this_property": ["Our DFT code, r²SCAN single point with Bader charges (28 atoms, 192 k-points, spin-polarised): 84 s on 16 vCPUs (Intel Xeon)."]}}